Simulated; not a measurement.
{"series": "Bi at the Σ7 (321)[-111] symmetric tilt boundary of fcc metals", "what_changes": "the host", "about": "These values are gathered from the members' own records, and the series may have further members that aren't given here. A pair of members is compared in the methods that have both. The methods disagree on it if two put it in opposite orders, each by more than any stated margin, and it's otherwise too close to tell if one is within that margin. Signs are counted likewise. A percentage is null where the mean size is within the margin. Agreement between methods doesn't show that they're right.", "quantities": [{"quantity": "segregation energy, in eV: the guest's lowest form at the boundary less its lowest in the bulk, so negative where it's bound", "methods_and_checks": ["r²SCAN relaxations, from a learned potential's search, with the other methods as single points on those structures, scaled to their own lattices. They're at 0 K, with one guest in a small periodic cell. In our tests on 14 cases in metals, twice the area moved the lowest segregation energy by 0.04 eV on average (6% of the mean size, and at most 0.20 eV), and the change in the work of separation by 0.05 eV on average (5% of the mean size, and at most 0.39 eV). Harder searches on other potentials found a form over 0.05 eV lower, in the bulk or at the boundary, in none of 40 random cases, and on the faces in 1 of 40. This sort missed its lab check, of segregation energies in metals. Differences between guests' enthalpies in one metal were off by 0.43 eV, or 139% of their measured size. The median of three of our higher-energy boundaries stood for a polycrystal. Ours is the lowest site's energy at 0 K, while a measurement is made hot, and averages over many sites."], "members": [{"member": "Al", "r²SCAN": -1.29, "PBEsol": -1.06, "RPBE": -1.06}, {"member": "Cu", "r²SCAN": -1.23, "PBEsol": -1.26, "RPBE": -1.07}, {"member": "Au", "r²SCAN": -0.61, "PBEsol": -0.69, "RPBE": -0.49}], "agreement": {"margin": 0.05, "all methods": {"on_each_member's_sign": {"agree": 3, "disagree": 0}, "on_each_pair's_order": {"agree": 2, "disagree": 1}}, "PBEsol against r²SCAN": {"on_each_member's_sign": {"agree": 3, "disagree": 0}, "on_each_pair's_order": {"agree": 2, "disagree": 1}, "mean_difference": 0.04, "mean_absolute_difference_as_percent_of_the_mean_size": 10.9, "mean_absolute_difference_in_changes_between_members_as_percent_of_their_mean_size": 45.6}, "RPBE against r²SCAN": {"on_each_member's_sign": {"agree": 3, "disagree": 0}, "on_each_pair's_order": {"agree": 2, "disagree": 0, "too_close_to_tell": 1}, "mean_difference": 0.17, "mean_absolute_difference_as_percent_of_the_mean_size": 16.3, "mean_absolute_difference_in_changes_between_members_as_percent_of_their_mean_size": 16.2}}}, {"quantity": "change in the ideal work of separation, in eV for each guest, when the boundary is parted into two free faces, with the guest in its lowest form on or just under either face", "methods_and_checks": ["r²SCAN relaxations, from a learned potential's search, with the other methods as single points on those structures, scaled to their own lattices. They're at 0 K, with one guest in a small periodic cell. In our tests on 14 cases in metals, twice the area moved the lowest segregation energy by 0.04 eV on average (6% of the mean size, and at most 0.20 eV), and the change in the work of separation by 0.05 eV on average (5% of the mean size, and at most 0.39 eV). Harder searches on other potentials found a form over 0.05 eV lower, in the bulk or at the boundary, in none of 40 random cases, and on the faces in 1 of 40. This sort passed its lab check, of the sign of a guest's effect on cohesion in metals. Most of those measurements are loose, and the size of the change is unchecked."], "members": [{"member": "Al", "r²SCAN": -1.34, "PBEsol": -0.94, "RPBE": -1.12}, {"member": "Cu", "r²SCAN": -2.03, "PBEsol": -1.82, "RPBE": -1.55}, {"member": "Au", "r²SCAN": -1.09, "PBEsol": -1.06, "RPBE": -0.72}], "agreement": {"margin": 0.05, "all methods": {"on_each_member's_sign": {"agree": 3, "disagree": 0}, "on_each_pair's_order": {"agree": 2, "disagree": 1}}, "PBEsol against r²SCAN": {"on_each_member's_sign": {"agree": 3, "disagree": 0}, "on_each_pair's_order": {"agree": 2, "disagree": 1}, "mean_difference": 0.213, "mean_absolute_difference_as_percent_of_the_mean_size": 14.3, "mean_absolute_difference_in_changes_between_members_as_percent_of_their_mean_size": 39.4}, "RPBE against r²SCAN": {"on_each_member's_sign": {"agree": 3, "disagree": 0}, "on_each_pair's_order": {"agree": 3, "disagree": 0}, "mean_difference": 0.357, "mean_absolute_difference_as_percent_of_the_mean_size": 24.0, "mean_absolute_difference_in_changes_between_members_as_percent_of_their_mean_size": 27.7}}}]}